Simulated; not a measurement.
{"series": "added HCl, on GaN(10-10), with one NH₂ on each top Ga and one H on each top N", "what_changes": "the coverage", "about": "These values are gathered from the members' own records, and the series may have further members that aren't given here. A pair of members is compared in the methods that have both. The methods disagree on it if two put it in opposite orders, each by more than any stated margin, and it's otherwise too close to tell if one is within that margin. Signs are counted likewise. A percentage is null where the mean size is within the margin. Agreement between methods doesn't show that they're right.", "quantities": [{"quantity": "the mean energy of HCl(g) → HCl(surface, split or whole), in eV", "methods_and_checks": ["r²SCAN+rVV10, on the lowest structures that a search on learned potentials and DFT's relaxations found. A mean or a change counts from the starting surface. RPBE, rev-vdW-DF2 and HSE06 are single points on the r²SCAN+rVV10 structures and lattice, and of those only rev-vdW-DF2 has dispersion. The cell keeps the untreated lattice, so a modified layer can be strained. Energies have no zero-point, thermal or spin–orbit terms, and none is a barrier. These values haven't been checked against measurements."], "members": [{"member": "1.0 per nm², or 1/6 for each (1×1) cell of the unreconstructed face", "note": "The added atoms lie on the surface, and break none of its back bonds. Still whole: 0 of the 1 HCl. Formed, and still on the surface: 1 NH₃ (1 bonded to an atom of the surface).", "r²SCAN+rVV10": -1.64, "RPBE": -1.02, "rev-vdW-DF2": -1.52, "HSE06": -1.36}, {"member": "2.0 per nm², or 1/3 for each (1×1) cell of the unreconstructed face", "note": "The added atoms lie on the surface, and break none of its back bonds. Still whole: 0 of the 2 HCl. Formed, and still on the surface: 3 NH₃ (3 bonded to an atom of the surface).", "r²SCAN+rVV10": -1.76, "RPBE": -1.11, "rev-vdW-DF2": -1.63, "HSE06": -1.48}, {"member": "4.1 per nm², or 2/3 for each (1×1) cell of the unreconstructed face", "note": "The added atoms lie on the surface, and break none of its back bonds. Still whole: 0 of the 4 HCl. Formed, and still on the surface: 4 NH₃ (4 bonded to an atom of the surface).", "r²SCAN+rVV10": -1.75, "RPBE": -0.99, "rev-vdW-DF2": -1.6, "HSE06": -1.43}, {"member": "6.1 per nm², or 1 for each (1×1) cell of the unreconstructed face", "note": "The added atoms lie on the surface, and break none of its back bonds. Still whole: 0 of the 6 HCl. Formed, and still on the surface: 4 NH₃ (3 bonded to an atom of the surface) and 1 NH₄⁺.", "r²SCAN+rVV10": -1.53, "RPBE": -0.9, "rev-vdW-DF2": -1.4, "HSE06": -1.25}, {"member": "8.1 per nm², or 4/3 for each (1×1) cell of the unreconstructed face", "note": "Back bonds broken in the cell: 6 (2 of them to the starting surface's bridging OH, NHₓ or F). Added atoms that lie beneath a neighbour, other than H on N, O or a halogen: 4. Atoms other than H, N, O, S and halogens that lie over 1.2 Å from the starting places that they best match: 2 Ga (up to 4.7 Å; 2 lifted by over 1.5 Å, and at most 3.6). Still whole: 0 of the 8 HCl. New bonds to the starting surface's terminal groups aren't counted, though those can take part. Formed, and still on the surface: 4 NH₃ (4 bonded to an atom of the surface).", "r²SCAN+rVV10": -1.53, "RPBE": -1.0, "rev-vdW-DF2": -1.39, "HSE06": -1.3}], "agreement": {"margin": 0.03, "all methods": {"on_each_member's_sign": {"agree": 5, "disagree": 0}, "on_each_pair's_order": {"agree": 5, "disagree": 0, "too_close_to_tell": 5}}, "RPBE against r²SCAN+rVV10": {"on_each_member's_sign": {"agree": 5, "disagree": 0}, "on_each_pair's_order": {"agree": 5, "disagree": 0, "too_close_to_tell": 5}, "mean_difference": 0.638, "mean_absolute_difference_as_percent_of_the_mean_size": 38.9, "mean_absolute_difference_in_changes_between_members_as_percent_of_their_mean_size": 72.1}, "rev-vdW-DF2 against r²SCAN+rVV10": {"on_each_member's_sign": {"agree": 5, "disagree": 0}, "on_each_pair's_order": {"agree": 8, "disagree": 0, "too_close_to_tell": 2}, "mean_difference": 0.134, "mean_absolute_difference_as_percent_of_the_mean_size": 8.2, "mean_absolute_difference_in_changes_between_members_as_percent_of_their_mean_size": 10.3}, "HSE06 against r²SCAN+rVV10": {"on_each_member's_sign": {"agree": 5, "disagree": 0}, "on_each_pair's_order": {"agree": 8, "disagree": 0, "too_close_to_tell": 2}, "mean_difference": 0.278, "mean_absolute_difference_as_percent_of_the_mean_size": 16.9, "mean_absolute_difference_in_changes_between_members_as_percent_of_their_mean_size": 26.5}}}, {"quantity": "the rise of the vacuum level over the slab's inside, in eV", "methods_and_checks": [{"for": ["1.0 per nm², or 1/6 for each (1×1) cell of the unreconstructed face", "2.0 per nm², or 1/3 for each (1×1) cell of the unreconstructed face", "4.1 per nm², or 2/3 for each (1×1) cell of the unreconstructed face", "6.1 per nm², or 1 for each (1×1) cell of the unreconstructed face"], "about": "r²SCAN+rVV10, on the lowest structures that a search on learned potentials and DFT's relaxations found. A mean or a change counts from the starting surface. RPBE, rev-vdW-DF2 and HSE06 are single points on the r²SCAN+rVV10 structures and lattice, and of those only rev-vdW-DF2 has dispersion. The cell keeps the untreated lattice, so a modified layer can be strained. Energies have no zero-point, thermal or spin–orbit terms, and none is a barrier. These values haven't been checked against measurements."}, {"for": ["8.1 per nm², or 4/3 for each (1×1) cell of the unreconstructed face"], "about": "r²SCAN+rVV10, on the lowest structures that a search on learned potentials and DFT's relaxations found. A mean or a change counts from the starting surface. RPBE, rev-vdW-DF2 and HSE06 are single points on the r²SCAN+rVV10 structures and lattice, and of those only rev-vdW-DF2 has dispersion. The cell keeps the untreated lattice, so a modified layer can be strained. Energies have no zero-point, thermal or spin–orbit terms, and none is a barrier. These values haven't been checked against measurements. A rebuilt layer's shift of levels depends on the structure that its search ended in, which all the methods share. In 76 such layers a second search moved it by a mean 22% (0.24 eV) in r²SCAN+rVV10, and by up to 2 eV, with a change of sign. It moved 78 plain overlayers' shifts by a mean 4%, and seven of those by 0.05 to 0.5 eV."}], "members": [{"member": "1.0 per nm², or 1/6 for each (1×1) cell of the unreconstructed face", "r²SCAN+rVV10": 0.81, "RPBE": 0.79, "rev-vdW-DF2": 0.78, "HSE06": 0.83}, {"member": "2.0 per nm², or 1/3 for each (1×1) cell of the unreconstructed face", "r²SCAN+rVV10": 1.0, "RPBE": 0.98, "rev-vdW-DF2": 0.98, "HSE06": 1.02}, {"member": "4.1 per nm², or 2/3 for each (1×1) cell of the unreconstructed face", "r²SCAN+rVV10": 2.46, "RPBE": 2.41, "rev-vdW-DF2": 2.38, "HSE06": 2.52}, {"member": "6.1 per nm², or 1 for each (1×1) cell of the unreconstructed face", "r²SCAN+rVV10": 1.14, "RPBE": 1.11, "rev-vdW-DF2": 1.08, "HSE06": 1.2}, {"member": "8.1 per nm², or 4/3 for each (1×1) cell of the unreconstructed face", "r²SCAN+rVV10": 1.0, "RPBE": 0.99, "rev-vdW-DF2": 0.97, "HSE06": 1.02}], "agreement": {"margin": 0.03, "all methods": {"on_each_member's_sign": {"agree": 5, "disagree": 0}, "on_each_pair's_order": {"agree": 9, "disagree": 0, "too_close_to_tell": 1}}, "RPBE against r²SCAN+rVV10": {"on_each_member's_sign": {"agree": 5, "disagree": 0}, "on_each_pair's_order": {"agree": 9, "disagree": 0, "too_close_to_tell": 1}, "mean_difference": -0.026, "mean_absolute_difference_as_percent_of_the_mean_size": 2.0, "mean_absolute_difference_in_changes_between_members_as_percent_of_their_mean_size": 2.6}, "rev-vdW-DF2 against r²SCAN+rVV10": {"on_each_member's_sign": {"agree": 5, "disagree": 0}, "on_each_pair's_order": {"agree": 9, "disagree": 0, "too_close_to_tell": 1}, "mean_difference": -0.044, "mean_absolute_difference_as_percent_of_the_mean_size": 3.4, "mean_absolute_difference_in_changes_between_members_as_percent_of_their_mean_size": 4.4}, "HSE06 against r²SCAN+rVV10": {"on_each_member's_sign": {"agree": 5, "disagree": 0}, "on_each_pair's_order": {"agree": 9, "disagree": 0, "too_close_to_tell": 1}, "mean_difference": 0.036, "mean_absolute_difference_as_percent_of_the_mean_size": 2.8, "mean_absolute_difference_in_changes_between_members_as_percent_of_their_mean_size": 3.5}}}, {"quantity": "the energy to take off NH₃(g), in eV", "methods_and_checks": ["r²SCAN+rVV10. Each value is one local removal from the lowest structure that a search found, with ligands from within 5 Å. What stays behind was only relaxed, so a value is an upper bound, and can jump by several eV between members with the atom that was within reach and how well its hole heals. All the methods share those structures, so their agreement doesn't make such a jump a trend in etching. None has been checked against a measurement. RPBE, rev-vdW-DF2 and HSE06 are single points on the r²SCAN+rVV10 structures and lattice, and of those only rev-vdW-DF2 has dispersion. The cell keeps the untreated lattice, so a modified layer can be strained. Energies have no zero-point, thermal or spin–orbit terms, and none is a barrier."], "members": [{"member": "1.0 per nm², or 1/6 for each (1×1) cell of the unreconstructed face", "note": "Bonds cut: 1 Ga–N. It had 3 of its 3 ligands already.", "r²SCAN+rVV10": 0.49, "RPBE": -0.05, "rev-vdW-DF2": 0.43, "HSE06": 0.22}, {"member": "2.0 per nm², or 1/3 for each (1×1) cell of the unreconstructed face", "note": "Bonds cut: 1 Ga–N. It had 3 of its 3 ligands already.", "r²SCAN+rVV10": 1.09, "RPBE": 0.43, "rev-vdW-DF2": 0.99, "HSE06": 0.83}, {"member": "4.1 per nm², or 2/3 for each (1×1) cell of the unreconstructed face", "note": "Bonds cut: 1 Ga–N. It had 3 of its 3 ligands already.", "r²SCAN+rVV10": 1.07, "RPBE": 0.27, "rev-vdW-DF2": 0.96, "HSE06": 0.75}, {"member": "6.1 per nm², or 1 for each (1×1) cell of the unreconstructed face", "note": "Bonds cut: 1 Ga–N and 1 N–H. It had 2 of its 3 ligands, and took 1 from other atoms.", "r²SCAN+rVV10": 0.71, "RPBE": -0.05, "rev-vdW-DF2": 0.64, "HSE06": 0.41}, {"member": "8.1 per nm², or 4/3 for each (1×1) cell of the unreconstructed face", "note": "Bonds cut: 1 Ga–N. It had 3 of its 3 ligands already. With the rest in its lowest known form it would be 1.11 eV in r²SCAN+rVV10.", "r²SCAN+rVV10": 1.26, "RPBE": 0.5, "rev-vdW-DF2": 1.12, "HSE06": 0.92}], "agreement": {"margin": 0.03, "all methods": {"on_each_member's_sign": {"agree": 3, "disagree": 2}, "on_each_pair's_order": {"agree": 8, "disagree": 0, "too_close_to_tell": 2}}, "RPBE against r²SCAN+rVV10": {"on_each_member's_sign": {"agree": 3, "disagree": 2}, "on_each_pair's_order": {"agree": 8, "disagree": 0, "too_close_to_tell": 2}, "mean_difference": -0.704, "mean_absolute_difference_as_percent_of_the_mean_size": 76.2, "mean_absolute_difference_in_changes_between_members_as_percent_of_their_mean_size": 32.3}, "rev-vdW-DF2 against r²SCAN+rVV10": {"on_each_member's_sign": {"agree": 5, "disagree": 0}, "on_each_pair's_order": {"agree": 9, "disagree": 0, "too_close_to_tell": 1}, "mean_difference": -0.096, "mean_absolute_difference_as_percent_of_the_mean_size": 10.4, "mean_absolute_difference_in_changes_between_members_as_percent_of_their_mean_size": 10.4}, "HSE06 against r²SCAN+rVV10": {"on_each_member's_sign": {"agree": 5, "disagree": 0}, "on_each_pair's_order": {"agree": 9, "disagree": 0, "too_close_to_tell": 1}, "mean_difference": -0.298, "mean_absolute_difference_as_percent_of_the_mean_size": 32.3, "mean_absolute_difference_in_changes_between_members_as_percent_of_their_mean_size": 10.9}}}, {"quantity": "the energy to take off GaCl₃(g), in eV", "methods_and_checks": ["r²SCAN+rVV10. Each value is one local removal from the lowest structure that a search found, with ligands from within 5 Å. What stays behind was only relaxed, so a value is an upper bound, and can jump by several eV between members with the atom that was within reach and how well its hole heals. All the methods share those structures, so their agreement doesn't make such a jump a trend in etching. None has been checked against a measurement. RPBE, rev-vdW-DF2 and HSE06 are single points on the r²SCAN+rVV10 structures and lattice, and of those only rev-vdW-DF2 has dispersion. The cell keeps the untreated lattice, so a modified layer can be strained. Energies have no zero-point, thermal or spin–orbit terms, and none is a barrier."], "members": [{"member": "4.1 per nm², or 2/3 for each (1×1) cell of the unreconstructed face", "note": "Bonds cut: 4 Ga–N. It had none of its 3 ligands, and took 3 from other atoms.", "r²SCAN+rVV10": 5.04, "RPBE": 2.11, "rev-vdW-DF2": 4.52, "HSE06": 3.83}, {"member": "6.1 per nm², or 1 for each (1×1) cell of the unreconstructed face", "note": "Bonds cut: 4 Ga–N and 1 Ga–Cl. It had none of its 3 ligands, and took 3 from other atoms.", "r²SCAN+rVV10": 3.93, "RPBE": 0.96, "rev-vdW-DF2": 3.44, "HSE06": 2.6}, {"member": "8.1 per nm², or 4/3 for each (1×1) cell of the unreconstructed face", "note": "Bonds cut: 3 Ga–N. It had 3 of its 3 ligands already.", "r²SCAN+rVV10": 3.62, "RPBE": 1.19, "rev-vdW-DF2": 3.14, "HSE06": 2.5}], "agreement": {"margin": 0.03, "all methods": {"on_each_member's_sign": {"agree": 3, "disagree": 0}, "on_each_pair's_order": {"agree": 2, "disagree": 1}}, "RPBE against r²SCAN+rVV10": {"on_each_member's_sign": {"agree": 3, "disagree": 0}, "on_each_pair's_order": {"agree": 2, "disagree": 1}, "mean_difference": -2.78, "mean_absolute_difference_as_percent_of_the_mean_size": 66.2, "mean_absolute_difference_in_changes_between_members_as_percent_of_their_mean_size": 38.0}, "rev-vdW-DF2 against r²SCAN+rVV10": {"on_each_member's_sign": {"agree": 3, "disagree": 0}, "on_each_pair's_order": {"agree": 3, "disagree": 0}, "mean_difference": -0.497, "mean_absolute_difference_as_percent_of_the_mean_size": 11.8, "mean_absolute_difference_in_changes_between_members_as_percent_of_their_mean_size": 2.8}, "HSE06 against r²SCAN+rVV10": {"on_each_member's_sign": {"agree": 3, "disagree": 0}, "on_each_pair's_order": {"agree": 3, "disagree": 0}, "mean_difference": -1.22, "mean_absolute_difference_as_percent_of_the_mean_size": 29.1, "mean_absolute_difference_in_changes_between_members_as_percent_of_their_mean_size": 14.8}}}]}